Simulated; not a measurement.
{"material": "Fm-3m Co(100) on P4/nmm WO₃(001)", "family": "metals on semiconductors and insulators", "design": {"substrate": "WO3", "film": "Co Fm-3m", "fit": 1}, "method": "One abrupt interface between two stoichiometric slabs in vacuum, at 0 K, with the film strained to the substrate. Indices are on the axes of each space group's standard setting. Each crystal was relaxed beforehand in r²SCAN+rVV10 in VASP. The learned potential PET-MAD ranked its faces and endings, and with D3 chose the arrangement, and but for magnetic metals and some other magnets set the film's thinning and inner displacements and each slab's far face, which DFT holds as they are. r²SCAN+rVV10 in our DFT code (PAW, 480 eV, dipole correction) relaxed up to 6 Å on each side of the interface, and the same atoms of each slab alone, for up to three pairs of endings. The values are those of the pair with the highest work of separation less the cost of its two cuts, which is the potential's less what the bare slabs gain in DFT. Band edges are those of the unstrained bulk crystals in HSE06, plus any spin–orbit shift from r²SCAN in VASP, lined up by the atoms' potentials in each slab's middle, and followed to the interface along any field there.", "check_against_measurements": {"summary": "The barriers were compared with published measurements on 249 pairs, whatever face was measured and with a pair's two barriers related by its measured gap, and were 0.45 eV off for electrons and 0.53 for holes (root mean square), with the largest misses on wide gaps. Their differences between two substrates under one metal beat predicting none, though for electrons only narrowly without the gaps of over 5 eV, but those between two metals on one substrate didn't: they were 0.44 eV off against 0.38, though 70% of those measured at 0.2 eV or more had the right sign. The works were compared with those of 62 pairs, mostly from liquid drops on ceramics or glass and then raised by 28% (the median by which the solid metals' calculated surface energies exceed their liquids' measured surface tensions), and were 0.76 J/m² too high on average, most of all on nitrides, SiC and diamond, and their differences were worse than predicting none (1.04 against 0.54 J/m²). The dipole is unchecked. Where two metals' barriers were calculated to differ by 0.65 eV or more, the measured difference was typically a third of that, so a ranking of metals is the calculation's, and may not hold in real contacts. The 25 electron barriers that were calculated at 0.6 eV or less, with 1.5 eV or more for holes, were 0.5 eV too low on average. About a fifth of the library was added after this comparison: most of its magnets, ordered alloys and semimetals, every crystal of over 24 atoms, and those with Pr, Nd or a noble gas. Eleven electron barriers with those metals, seven of them Cr's, were then 0.77 eV off, or 0.43 without Cr on BN, which was 2.2 eV too low. Three more were stopped unfinished.", "properties": {"electron barrier": {"bar": "missed, with an error in a change of substrate of 0.63 eV, against a bar of 0.40 and 1.31 for predicting no change", "least_change_taken_as_resolved": "0.65 eV"}, "hole barrier": {"bar": "missed, with an error in a change of substrate of 0.80 eV, against a bar of 0.40 and 1.71 for predicting no change", "least_change_taken_as_resolved": "0.8 eV"}}, "failed": {"a barrier's change between two metals on one substrate": "an error of 0.44 eV, against a bar of 0.40 and 0.38 for predicting no change", "work of separation": "an error in a change of 1.04 J/m², against a bar of 0.45 and 0.54 for predicting no change"}}, "warnings": ["Nothing tests how far the two crystals would react in time, or whether this interface could be grown. Other faces, endings or oxygen contents can give very different values."], "caution": "Some of these results are doubtful; see the notes after them.", "substrate": {"formula": "WO3", "space_group": "P4/nmm", "lattice_lengths_A": [5.302, 5.302, 3.92], "face": "(001)", "cells_in_the_ending": 1, "outer_planes_before_relaxing": "O, WO₄ at 2.0 Å, W at 2.3 Å (the cut goes through a plane of O₂, and leaves it partly filled, with O)", "on_the_relaxed_bare_face": "each element's outermost atom lies at a depth of 0.0 Å for O and 1.7 Å for W", "hse06_gap_eV": 1.66, "r2scan_rvv10_gap_without_spin_orbit_coupling_eV": 0.94, "spin_orbit_coupling_included": true, "bare_ionisation_energy_eV": 8.54, "bare_electron_affinity_eV": 6.88}, "film": {"formula": "Co", "space_group": "Fm-3m", "lattice_lengths_A": [3.502, 3.502, 3.502], "face": "(100)", "cells_in_the_ending": 1, "outer_planes_before_relaxing": "Co, Co at 1.8 Å", "note": "The lattice lengths are the unstrained crystal's, and the bare levels the strained film's.", "bare_work_function_eV": 4.66}, "fit": "5 cells of Co(100) on 1 of WO₃(001), with [031] along [100], in 28.1 Å² and 83 atoms; the film is strained by −4.2% and −4.2% in the plane and +4.7% along its normal", "values": {"electron_barrier_eV": -0.85, "hole_barrier_eV": 2.52, "work_of_separation_J_per_m2": 1.13, "shortest_distance_across_A": 2.01, "interface_dipole_eV": -1.37}, "standard_errors": {"electron_barrier_eV": 0.85, "hole_barrier_eV": 0.85, "interface_dipole_eV": 0.85}, "definitions": {"electron_barrier_eV": "The substrate's conduction edge less the Fermi level.", "hole_barrier_eV": "The Fermi level less the substrate's valence edge.", "work_of_separation_J_per_m2": "The energy to part the interface into two relaxed slabs, with the film still strained.", "shortest_distance_across_A": "The shortest distance between an atom of the substrate and one of the film.", "interface_dipole_eV": "How far joining raises the film's levels against the substrate's, from where a common vacuum level puts them.", "standard_errors": "Rough allowances for tied endings, a field in a slab, charge in r²SCAN's bands or a semimetal's gap on the k-mesh. They aren't statistical, and leave out the method's own error."}, "search": ["the learned potential PET-MAD, with D3's dispersion, relaxed 32 placings, and has a work of separation of 1.24 J/m² for this one", "WO₃ ends, before relaxing and in one cell of its face, in O, WO₄ at 2.0 Å, W at 2.3 Å (the cut goes through a plane of O₂, and leaves it partly filled, with O)", "the potential has no spin, and was given Ni in place of Co", "in the search, ferromagnetic Co kept its bulk's structure throughout"], "other_endings": [], "bonding": "shortest distance across 2.01 Å (Co–O, the film's atom first); contacts within 1.17 times their covalent radii and 0.7 Å of both atoms' shortest: Co–O 14.2 per nm² at 2.01 Å", "structure": {"cell_A": [[5.302, 0.0, 0.0], [0.0, 5.302, 0.0], [0.0, 0.0, 50.4]], "symbols": "O W O O O O W O O W O O O O W O O W O O O O W O O W O O O O W O O W O O O O W O O W O O O O W O Co Co Co Co Co Co Co Co Co Co Co Co Co Co Co Co Co Co Co Co Co Co Co Co Co Co Co Co Co Co Co Co Co Co Co", "substrate_atoms": 48, "positions_from_the_learned_potential_A": [[5.3, 2.65, 7.35], [0.01, 2.65, 9.04], [3.95, 1.3, 9.31], [1.35, 1.3, 9.31], [1.35, 4.01, 9.3], [3.94, 4.0, 9.3], [2.66, 0.0, 9.73], [5.3, 2.66, 11.36], [2.65, 5.3, 11.45], [0.0, 2.65, 13.12], [3.98, 1.33, 13.37], [1.33, 1.33, 13.37], [1.33, 3.98, 13.37], [3.98, 3.98, 13.37], [2.65, 0.0, 13.63], [0.0, 2.65, 15.28], [2.65, 0.0, 15.38], [0.0, 2.65, 17.04], [3.98, 1.33, 17.29], [1.33, 1.33, 17.29], [1.33, 3.98, 17.29], [3.98, 3.98, 17.29], [2.65, 0.0, 17.55], [0.0, 2.65, 19.2], [2.65, 0.0, 19.3], [0.0, 2.65, 20.96], [3.98, 1.33, 21.21], [1.33, 1.33, 21.21], [1.33, 3.98, 21.21], [3.98, 3.98, 21.21], [2.65, 0.0, 21.47], [0.0, 2.65, 23.12], [2.65, 0.0, 23.22], [0.0, 2.65, 24.88], [3.98, 1.33, 25.13], [1.33, 1.33, 25.13], [1.33, 3.98, 25.13], [3.98, 3.98, 25.13], [2.65, 0.0, 25.22], [5.3, 2.65, 27.07], [2.66, 0.0, 27.14], [0.0, 2.65, 28.8], [3.87, 1.45, 29.11], [1.2, 1.22, 29.12], [1.43, 3.85, 29.11], [4.1, 4.08, 29.11], [2.65, 0.0, 28.98], [2.65, 5.3, 31.03], [2.13, 3.71, 43.05], [1.6, 2.12, 41.21], [2.13, 3.71, 39.38], [1.6, 2.12, 37.55], [2.13, 3.71, 35.72], [1.6, 2.12, 33.88], [2.13, 3.71, 32.05], [3.19, 1.59, 43.05], [2.66, 5.3, 41.21], [3.19, 1.59, 39.38], [2.66, 5.3, 37.55], [3.19, 1.59, 35.72], [2.66, 5.3, 33.88], [3.19, 1.59, 32.05], [0.0, 2.65, 43.05], [4.78, 1.06, 41.21], [0.0, 2.65, 39.38], [4.78, 1.06, 37.55], [0.0, 2.65, 35.72], [4.78, 1.06, 33.88], [0.0, 2.65, 32.05], [1.07, 0.53, 43.05], [0.54, 4.24, 41.21], [1.07, 0.53, 39.38], [0.54, 4.24, 37.55], [1.07, 0.53, 35.72], [0.54, 4.24, 33.88], [1.07, 0.53, 32.05], [4.25, 4.77, 43.05], [3.72, 3.18, 41.21], [4.25, 4.77, 39.38], [3.72, 3.18, 37.55], [4.25, 4.77, 35.72], [3.72, 3.18, 33.88], [4.25, 4.77, 32.05]], "relaxed_positions_A": [[5.3, 2.65, 7.35], [0.01, 2.65, 9.04], [3.95, 1.3, 9.31], [1.35, 1.3, 9.31], [1.35, 4.01, 9.3], [3.94, 4.0, 9.3], [2.66, 0.0, 9.73], [5.3, 2.66, 11.36], [2.65, 5.3, 11.45], [0.0, 2.65, 13.12], [3.98, 1.33, 13.37], [1.33, 1.33, 13.37], [1.33, 3.98, 13.37], [3.98, 3.98, 13.37], [2.65, 0.0, 13.63], [0.0, 2.65, 15.28], [2.65, 0.0, 15.38], [0.0, 2.65, 17.04], [3.98, 1.33, 17.29], [1.33, 1.33, 17.29], [1.33, 3.98, 17.29], [3.98, 3.98, 17.29], [2.65, 0.0, 17.55], [0.0, 2.65, 19.2], [2.65, 0.0, 19.3], [0.0, 2.65, 20.96], [3.98, 1.33, 21.21], [1.33, 1.33, 21.21], [1.33, 3.98, 21.21], [3.98, 3.98, 21.21], [2.65, 0.0, 21.47], [0.0, 2.65, 23.12], [2.65, 0.0, 23.22], [0.0, 2.65, 24.88], [3.98, 1.33, 25.13], [1.33, 1.33, 25.13], [1.33, 3.98, 25.13], [3.98, 3.98, 25.13], [2.65, 0.0, 25.24], [5.3, 2.65, 27.08], [2.65, -0.0, 27.15], [0.0, 2.65, 28.8], [3.83, 1.5, 29.16], [1.15, 1.18, 29.16], [1.47, 3.8, 29.15], [4.15, 4.12, 29.15], [2.65, -0.0, 29.0], [2.65, 5.3, 31.02], [2.13, 3.71, 43.06], [1.59, 2.12, 41.22], [2.13, 3.71, 39.39], [1.59, 2.12, 37.56], [2.12, 3.7, 35.73], [1.62, 2.1, 33.88], [2.06, 3.66, 32.03], [3.19, 1.59, 43.06], [2.66, 5.3, 41.22], [3.19, 1.59, 39.39], [2.66, 5.3, 37.56], [3.19, 1.59, 35.73], [2.66, 5.3, 33.93], [3.25, 1.63, 32.03], [0.0, 2.65, 43.06], [4.78, 1.06, 41.22], [0.0, 2.65, 39.39], [4.78, 1.06, 37.56], [0.0, 2.65, 35.72], [4.76, 1.04, 33.88], [0.0, 2.65, 32.22], [1.06, 0.53, 43.06], [0.53, 4.24, 41.22], [1.06, 0.53, 39.39], [0.53, 4.24, 37.56], [1.06, 0.53, 35.73], [0.55, 4.26, 33.88], [1.02, 0.59, 32.03], [4.25, 4.77, 43.06], [3.72, 3.18, 41.22], [4.25, 4.77, 39.39], [3.72, 3.18, 37.56], [4.25, 4.76, 35.73], [3.7, 3.19, 33.88], [4.29, 4.7, 32.03]], "largest_force_eV_per_A": 0.032}, "notes_on_the_results": {"known_limit": "Against measurements of liquid metals on crystals with a gap, this method's works of separation did worse than predicting no change. They are those of ideal, clean faces, and can be many times the measured ones, above all on diamond, SiC and nitrides. ", "warnings": ["Alone, the slab of WO₃ carries a field, by which its bare levels were moved 0.13 eV.", "WO₃'s bare levels, and so the dipole, are those of its partly filled plane, and may be far from a real surface's. So may the line-up, where the crystals hardly bond.", "The Fermi level has reached r²SCAN's own conduction band, whose carriers hold it back, so the barriers are less sure. The edges are read just behind the relaxed atoms.", "A negative barrier's size isn't reliable, since the edges were corrected after the charge had settled, and the k-mesh misses the band's extremum. It means that there is little or no barrier, and that the other is about the gap."]}, "run_times": ["structure search with the learned potential PET-MAD and D3 (83 atoms): 234 s on 16 vCPUs (AMD EPYC).", "r²SCAN+rVV10 potentials and edges of a bulk crystal in our DFT code (8 atoms): 8 s on 16 vCPUs (Intel Xeon).", "HSE06 band edges of a bulk crystal in our DFT code (8 atoms): 5 s on 16 vCPUs (AMD EPYC).", "r²SCAN+rVV10 relaxation of a slab in our DFT code, 3 runs (35 to 83 atoms): 102 to 1,153 s each on 16 vCPUs (AMD EPYC).", "r²SCAN+rVV10 single point of a slab in our DFT code, 3 runs (35 to 83 atoms): 99 to 437 s each on 16 vCPUs (AMD EPYC, Intel Xeon)."]}